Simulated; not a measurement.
{"material": "P4/mmm NbRu(101) on Ia-3 Gd₂O₃(110)", "family": "metals on semiconductors and insulators", "design": {"substrate": "Gd2O3", "film": "NbRu", "fit": 1}, "method": "One abrupt interface between two stoichiometric slabs in vacuum, at 0 K, with the film strained to the substrate. Indices are on the axes of each space group's standard setting. Each crystal was relaxed beforehand in r²SCAN+rVV10 in VASP. The learned potential PET-MAD ranked its faces and endings, and with D3 chose the arrangement, and but for magnetic metals and some other magnets set the film's thinning and inner displacements and each slab's far face, which DFT holds as they are. r²SCAN+rVV10 in our DFT code (PAW, 480 eV, dipole correction) relaxed up to 6 Å on each side of the interface, and the same atoms of each slab alone, for up to three pairs of endings. The values are those of the pair with the highest work of separation less the cost of its two cuts, which is the potential's less what the bare slabs gain in DFT. Band edges are those of the unstrained bulk crystals in HSE06, plus any spin–orbit shift from r²SCAN in VASP, lined up by the atoms' potentials in each slab's middle, and followed to the interface along any field there.", "check_against_measurements": {"summary": "The barriers were compared with published measurements on 249 pairs, whatever face was measured and with a pair's two barriers related by its measured gap, and were 0.45 eV off for electrons and 0.53 for holes (root mean square), with the largest misses on wide gaps. Their differences between two substrates under one metal beat predicting none, though for electrons only narrowly without the gaps of over 5 eV, but those between two metals on one substrate didn't: they were 0.44 eV off against 0.38, though 70% of those measured at 0.2 eV or more had the right sign. The works were compared with those of 62 pairs, mostly from liquid drops on ceramics or glass and then raised by 28% (the median by which the solid metals' calculated surface energies exceed their liquids' measured surface tensions), and were 0.76 J/m² too high on average, most of all on nitrides, SiC and diamond, and their differences were worse than predicting none (1.04 against 0.54 J/m²). The dipole is unchecked. Where two metals' barriers were calculated to differ by 0.65 eV or more, the measured difference was typically a third of that, so a ranking of metals is the calculation's, and may not hold in real contacts. The 25 electron barriers that were calculated at 0.6 eV or less, with 1.5 eV or more for holes, were 0.5 eV too low on average. About a fifth of the library was added after this comparison: most of its magnets, ordered alloys and semimetals, every crystal of over 24 atoms, and those with Pr, Nd or a noble gas. Eleven electron barriers with those metals, seven of them Cr's, were then 0.77 eV off, or 0.43 without Cr on BN, which was 2.2 eV too low. Three more were stopped unfinished.", "properties": {"electron barrier": {"bar": "missed, with an error in a change of substrate of 0.63 eV, against a bar of 0.40 and 1.31 for predicting no change", "least_change_taken_as_resolved": "0.65 eV"}, "hole barrier": {"bar": "missed, with an error in a change of substrate of 0.80 eV, against a bar of 0.40 and 1.71 for predicting no change", "least_change_taken_as_resolved": "0.8 eV"}}, "failed": {"a barrier's change between two metals on one substrate": "an error of 0.44 eV, against a bar of 0.40 and 0.38 for predicting no change", "work of separation": "an error in a change of 1.04 J/m², against a bar of 0.45 and 0.54 for predicting no change"}}, "known_limit": "Against measurements of liquid metals on crystals with a gap, this method's works of separation did worse than predicting no change. They are those of ideal, clean faces, and can be many times the measured ones, above all on diamond, SiC and nitrides. Where our DFT code holds a lanthanide's 4f shell in the core, it uses pslibrary's PAW files with an added f projector. That projector was set by agreement with VASP, so a repeat in VASP isn't wholly independent.", "warnings": ["The 4f electrons of Gd are held in the core, as for a trivalent atom, by pslibrary's PAW files with an added f projector that was set by agreement with VASP.", "Only those faces of Gd₂O₃ that have small cells were tried, so it may have one of lower energy.", "Nothing tests how far the two crystals would react in time, or whether this interface could be grown. Other faces, endings or oxygen contents can give very different values."], "caution": "Some of these results are doubtful; see the notes after them.", "substrate": {"formula": "Gd2O3", "space_group": "Ia-3", "lattice_lengths_A": [10.717, 10.717, 10.717], "face": "(110)", "cells_in_the_ending": 1, "outer_planes_before_relaxing": "GdO₃, Gd₃O₂ at 0.4 Å, O at 0.6 Å, Gd₃O₃ at 2.1 Å", "on_the_relaxed_bare_face": "each element's outermost atom lies at a depth of 0.0 Å for O and 0.2 Å for Gd", "hse06_gap_eV": 5.39, "r2scan_rvv10_gap_without_spin_orbit_coupling_eV": 4.34, "spin_orbit_coupling_included": true, "bare_ionisation_energy_eV": 5.9, "bare_electron_affinity_eV": 0.5}, "film": {"formula": "NbRu", "space_group": "P4/mmm", "lattice_lengths_A": [3.039, 3.039, 3.399], "face": "(101)", "cells_in_the_ending": 1, "outer_planes_before_relaxing": "NbRu, NbRu at 2.3 Å", "on_the_relaxed_bare_face": "each element's outermost atom lies at a depth of 0.0 Å for Nb and 0.3 Å for Ru", "note": "The lattice lengths are the unstrained crystal's, and the bare levels the strained film's.", "bare_work_function_eV": 4.45}, "fit": "6 cells of NbRu(101) on 1 of Gd₂O₃(110), with [010] along [1-1-1], in 81.2 Å² and 172 atoms; the film is strained by +1.8% and −4.0% in the plane and +1.7% along its normal", "values": {"electron_barrier_eV": 1.09, "hole_barrier_eV": 4.3, "work_of_separation_J_per_m2": 1.89, "shortest_distance_across_A": 1.96, "interface_dipole_eV": 2.85}, "standard_errors": {"electron_barrier_eV": 0.26, "hole_barrier_eV": 0.26, "interface_dipole_eV": 0.15, "shortest_distance_across_A": 0.01}, "definitions": {"electron_barrier_eV": "The substrate's conduction edge less the Fermi level.", "hole_barrier_eV": "The Fermi level less the substrate's valence edge.", "work_of_separation_J_per_m2": "The energy to part the interface into two relaxed slabs, with the film still strained.", "shortest_distance_across_A": "The shortest distance between an atom of the substrate and one of the film.", "interface_dipole_eV": "How far joining raises the film's levels against the substrate's, from where a common vacuum level puts them.", "standard_errors": "Rough allowances for tied endings, a field in a slab, charge in r²SCAN's bands or a semimetal's gap on the k-mesh. They aren't statistical, and leave out the method's own error."}, "search": ["the learned potential PET-MAD, with D3's dispersion, relaxed 64 placings of 2 pairs of endings, and has a work of separation of 2.12 J/m² for this one", "Gd₂O₃ ends, before relaxing and in one cell of its face, in GdO₃, Gd₃O₂ at 0.4 Å, O at 0.6 Å, Gd₃O₃ at 2.1 Å", "NbRu ends, before relaxing and in one cell of its face, in NbRu, NbRu at 2.3 Å", "the potential has no spin, and was given Y in place of Gd"], "other_endings": ["in the same DFT with Gd₂O₃ ending in Gd₃O₃, GdO₃ at 0.4 Å, GdO₃ at 1.9 Å, Gd₃O₂ at 2.2 Å, which ranks 0.01 J/m² behind: electron barrier 1.61 eV, hole barrier 3.79 eV, dipole +2.54 eV and work of separation 1.88 J/m², with a bare ionisation energy of 5.69 eV for Gd₂O₃ and Nb–O nearest across (its joined cell's furthest atom, of O, moved 0.90 Å)", "another pair of endings ties with the first, in this ranking or in the potential's alone, so its values could have come first"], "bonding": "shortest distance across 1.96 Å (Nb–O, the film's atom first); contacts within 1.17 times their covalent radii and 0.7 Å of both atoms' shortest: Nb–O 6.2 per nm² at 1.96–2.26 Å, Ru–Gd 6.2 per nm² at 2.76–3.76 Å", "structure": {"cell_A": [[9.281, 0.0, 0.0], [-3.094, 8.75, 0.0], [0.0, 0.0, 44.8]], "symbols": "Gd O O O Gd Gd O O O Gd O Gd O O Gd Gd O O Gd O Gd O O O Gd Gd O O O Gd O Gd O O Gd Gd O O Gd O Gd O O O Gd Gd O O O Gd O Gd O O Gd Gd O O Gd O Gd O O O Gd Gd O O O Gd O Gd O O Gd Gd O O Gd O Gd O O O Gd Gd O O O Gd O Gd O O Gd Gd O O Gd O Nb Ru Nb Ru Nb Ru Nb Ru Nb Ru Nb Ru Nb Ru Nb Ru Nb Ru Nb Ru Nb Ru Nb Ru Nb Ru Nb Ru Nb Ru Nb Ru Nb Ru Nb Ru Nb Ru Nb Ru Nb Ru Nb Ru Nb Ru Nb Ru Nb Ru Nb Ru Nb Ru Nb Ru Nb Ru Nb Ru Nb Ru Nb Ru Nb Ru Nb Ru Nb Ru Nb Ru", "substrate_atoms": 100, "positions_from_the_learned_potential_A": [[1.77, 5.19, 7.04], [5.5, 8.12, 7.0], [5.23, 0.87, 6.97], [3.97, 5.2, 7.08], [4.45, 2.97, 7.23], [-1.78, 7.34, 7.24], [6.57, 3.3, 7.37], [2.1, 3.13, 7.31], [-0.42, 5.6, 7.2], [7.39, 1.2, 7.39], [-0.76, 8.65, 8.56], [4.45, 6.7, 8.58], [2.08, 6.52, 8.71], [-0.49, 2.3, 8.86], [-1.51, 4.33, 8.82], [1.52, 8.74, 8.89], [6.69, 6.4, 8.99], [4.06, 2.18, 9.23], [1.71, 2.02, 9.17], [6.86, 0.11, 9.23], [-1.33, 7.49, 10.59], [6.68, 3.29, 10.63], [4.11, 5.67, 10.61], [-0.48, 5.33, 10.72], [1.74, 5.74, 10.8], [7.92, 1.39, 10.79], [2.07, 3.52, 10.87], [0.83, 7.92, 10.95], [0.86, 0.79, 10.97], [4.46, 3.44, 11.02], [3.95, 8.74, 12.31], [7.54, 4.51, 12.4], [-2.35, 6.8, 12.41], [3.83, 1.87, 12.54], [4.64, 6.56, 12.63], [1.55, 2.19, 12.63], [-0.74, 2.5, 12.73], [2.35, 6.32, 12.86], [1.74, 8.61, 12.87], [5.33, 4.38, 12.95], [7.93, 0.96, 14.29], [2.24, 3.55, 14.36], [-0.86, 5.19, 14.37], [1.01, 0.88, 14.46], [-1.74, 7.38, 14.53], [4.45, 3.01, 14.53], [0.49, 7.81, 14.6], [5.18, 7.49, 14.68], [5.7, 1.11, 14.69], [1.35, 5.61, 14.77], [5.45, 4.3, 16.1], [1.35, 2.32, 16.18], [8.27, 2.14, 16.2], [2.6, 6.7, 16.33], [4.64, 0.0, 16.42], [-1.55, 4.38, 16.42], [3.58, 2.05, 16.52], [-2.08, 6.61, 16.65], [4.83, 6.43, 16.66], [0.74, 4.45, 16.74], [4.83, 3.14, 18.08], [0.49, 7.64, 18.15], [1.01, 1.26, 18.16], [5.7, 0.94, 18.25], [7.93, 1.37, 18.32], [1.74, 5.74, 18.32], [5.18, 7.87, 18.39], [7.04, 3.56, 18.47], [3.95, 5.2, 18.48], [-1.74, 7.79, 18.55], [0.9, 4.4, 19.9], [4.44, 0.12, 19.95], [3.88, 2.39, 20.0], [6.91, 6.24, 20.1], [1.6, 2.21, 20.06], [4.62, 6.56, 20.09], [2.36, 6.87, 20.33], [-0.69, 1.98, 20.47], [-1.32, 4.24, 20.34], [2.17, 0.02, 20.48], [1.73, 5.28, 21.84], [5.33, 8.01, 21.96], [5.4, 0.79, 21.92], [4.09, 5.16, 21.88], [4.47, 2.96, 22.12], [-1.69, 7.25, 22.01], [6.68, 3.5, 21.97], [2.1, 3.11, 22.08], [-0.45, 5.39, 22.28], [7.51, 1.36, 22.31], [-0.44, 8.46, 23.23], [4.56, 6.59, 23.41], [2.47, 6.71, 23.96], [-0.4, 2.3, 23.96], [7.67, 4.27, 23.88], [4.62, 0.06, 23.95], [6.61, 6.29, 24.0], [3.56, 2.15, 24.17], [1.62, 1.58, 23.55], [6.19, 2.13, 24.14], [3.05, 4.45, 37.83], [1.5, 2.26, 37.6], [3.05, 2.27, 35.48], [1.51, 4.46, 35.57], [3.05, 4.41, 33.21], [1.5, 2.23, 33.21], [3.05, 2.22, 30.97], [1.51, 4.4, 30.91], [3.05, 4.41, 28.6], [1.5, 2.19, 28.64], [3.16, 2.3, 26.13], [1.46, 4.39, 26.58], [6.14, 0.07, 37.83], [1.5, 6.64, 37.6], [3.05, 6.64, 35.48], [4.6, 0.08, 35.57], [6.14, 0.04, 33.21], [1.5, 6.6, 33.21], [3.06, 6.58, 30.97], [4.61, 0.02, 30.9], [3.08, 8.75, 28.62], [1.48, 6.57, 28.69], [2.91, 6.53, 26.02], [4.61, 0.02, 26.7], [-0.04, 4.45, 37.83], [7.69, 2.26, 37.6], [-0.04, 2.27, 35.48], [7.69, 4.46, 35.57], [-0.04, 4.41, 33.21], [7.69, 2.23, 33.21], [-0.03, 2.19, 30.96], [7.69, 4.39, 30.9], [-0.02, 4.32, 28.67], [7.7, 2.16, 28.67], [-0.11, 2.17, 26.07], [7.7, 4.37, 26.67], [3.05, 0.07, 37.83], [-1.59, 6.64, 37.6], [-0.04, 6.64, 35.48], [1.51, 0.08, 35.57], [3.05, 0.04, 33.21], [-1.59, 6.6, 33.21], [-0.04, 6.58, 30.98], [1.5, 0.01, 30.9], [3.03, 0.08, 28.67], [-1.57, 6.58, 28.68], [-0.06, 6.58, 26.46], [-1.57, 8.75, 26.56], [6.14, 4.45, 37.83], [4.6, 2.26, 37.6], [6.15, 2.27, 35.48], [4.6, 4.46, 35.57], [6.14, 4.41, 33.21], [4.6, 2.23, 33.21], [6.15, 2.2, 30.97], [4.6, 4.4, 30.9], [6.13, 4.39, 28.64], [4.6, 2.23, 28.7], [6.17, 2.18, 26.03], [4.63, 4.44, 26.58], [9.24, 0.07, 37.83], [4.6, 6.64, 37.6], [6.15, 6.64, 35.48], [7.69, 0.08, 35.57], [9.24, 0.04, 33.21], [4.6, 6.6, 33.21], [6.14, 6.59, 30.97], [7.7, 0.01, 30.9], [9.24, 0.0, 28.55], [4.6, 6.59, 28.67], [6.24, 6.55, 26.03], [4.58, 8.71, 26.5]], "relaxed_positions_A": [[1.77, 5.19, 7.04], [5.5, 8.12, 7.0], [5.23, 0.87, 6.97], [3.97, 5.2, 7.08], [4.45, 2.97, 7.23], [-1.78, 7.34, 7.24], [6.57, 3.3, 7.37], [2.1, 3.13, 7.31], [-0.42, 5.6, 7.2], [7.39, 1.2, 7.39], [-0.76, 8.65, 8.56], [4.45, 6.7, 8.58], [2.08, 6.52, 8.71], [-0.49, 2.3, 8.86], [-1.51, 4.33, 8.82], [1.52, 8.74, 8.89], [6.69, 6.4, 8.99], [4.06, 2.18, 9.23], [1.71, 2.02, 9.17], [6.86, 0.11, 9.23], [-1.33, 7.49, 10.59], [6.68, 3.29, 10.63], [4.11, 5.67, 10.61], [-0.48, 5.33, 10.72], [1.74, 5.74, 10.8], [7.92, 1.39, 10.79], [2.07, 3.52, 10.87], [0.83, 7.92, 10.95], [0.86, 0.79, 10.97], [4.46, 3.44, 11.02], [3.95, 8.74, 12.31], [7.54, 4.51, 12.4], [-2.35, 6.8, 12.41], [3.83, 1.87, 12.54], [4.64, 6.56, 12.63], [1.55, 2.19, 12.63], [-0.74, 2.5, 12.73], [2.35, 6.32, 12.86], [1.74, 8.61, 12.87], [5.33, 4.38, 12.95], [7.93, 0.96, 14.29], [2.24, 3.55, 14.36], [-0.86, 5.19, 14.37], [1.01, 0.88, 14.46], [-1.74, 7.38, 14.53], [4.45, 3.01, 14.53], [0.49, 7.81, 14.6], [5.18, 7.49, 14.68], [5.7, 1.11, 14.69], [1.35, 5.61, 14.77], [5.45, 4.3, 16.1], [1.35, 2.32, 16.18], [8.27, 2.14, 16.2], [2.6, 6.7, 16.33], [4.64, 0.0, 16.42], [-1.55, 4.38, 16.42], [3.58, 2.05, 16.52], [-2.08, 6.61, 16.65], [4.83, 6.43, 16.66], [0.74, 4.45, 16.74], [4.83, 3.14, 18.08], [0.49, 7.64, 18.15], [1.01, 1.26, 18.16], [5.7, 0.94, 18.25], [7.93, 1.37, 18.32], [1.74, 5.74, 18.32], [5.18, 7.87, 18.39], [7.04, 3.56, 18.47], [3.95, 5.2, 18.48], [-1.74, 7.79, 18.55], [0.92, 4.4, 19.92], [4.43, 0.13, 20.01], [3.9, 2.41, 20.04], [6.92, 6.23, 20.09], [1.62, 2.23, 20.12], [4.62, 6.56, 20.17], [2.35, 6.86, 20.37], [-0.7, 1.95, 20.47], [-1.3, 4.23, 20.39], [2.18, 0.01, 20.5], [1.74, 5.3, 22.0], [5.34, 7.99, 22.0], [5.42, 0.78, 21.95], [4.11, 5.17, 21.96], [4.48, 2.96, 22.28], [-1.7, 7.22, 22.08], [6.68, 3.48, 21.99], [2.09, 3.09, 22.17], [-0.48, 5.35, 22.31], [7.52, 1.35, 22.39], [-0.36, 8.41, 23.24], [4.56, 6.61, 23.55], [2.42, 6.67, 24.0], [-0.42, 2.31, 24.07], [7.6, 4.25, 23.94], [4.69, 0.06, 24.01], [6.66, 6.32, 24.12], [3.52, 2.12, 24.28], [1.59, 1.5, 23.63], [6.15, 2.19, 24.22], [3.06, 4.99, 37.94], [1.51, 2.8, 37.71], [3.06, 2.81, 35.59], [1.51, 5.0, 35.68], [3.06, 4.96, 33.32], [1.51, 2.77, 33.32], [3.05, 2.26, 31.12], [1.52, 4.42, 30.88], [3.05, 4.4, 28.71], [1.51, 2.2, 28.74], [3.15, 2.31, 26.24], [1.47, 4.37, 26.68], [6.15, 0.62, 37.94], [1.51, 7.18, 37.71], [3.06, 7.18, 35.59], [4.61, 0.62, 35.68], [6.15, 0.58, 33.32], [1.51, 7.14, 33.32], [3.06, 6.62, 31.12], [4.61, 0.04, 30.86], [3.07, 8.76, 28.72], [1.49, 6.56, 28.74], [2.93, 6.53, 26.2], [4.59, 0.01, 26.77], [-0.04, 4.99, 37.94], [7.7, 2.8, 37.71], [-0.03, 2.81, 35.59], [7.7, 5.0, 35.68], [-0.04, 4.96, 33.32], [7.7, 2.77, 33.32], [-0.04, 2.22, 31.12], [7.69, 4.42, 30.87], [-0.03, 4.33, 28.78], [7.7, 2.16, 28.72], [-0.12, 2.19, 26.18], [7.72, 4.38, 26.75], [3.06, 0.62, 37.94], [-1.59, 7.18, 37.71], [-0.03, 7.18, 35.59], [1.51, 0.62, 35.68], [3.06, 0.58, 33.32], [-1.58, 7.14, 33.32], [-0.04, 6.63, 31.13], [1.49, 0.04, 30.86], [3.04, 0.07, 28.77], [-1.57, 6.58, 28.73], [-0.05, 6.59, 26.51], [-1.57, 8.8, 26.65], [6.15, 4.99, 37.94], [4.6, 2.8, 37.71], [6.15, 2.81, 35.59], [4.61, 5.0, 35.68], [6.15, 4.96, 33.32], [4.6, 2.77, 33.32], [6.15, 2.24, 31.12], [4.6, 4.43, 30.88], [6.14, 4.39, 28.74], [4.6, 2.23, 28.75], [6.15, 2.2, 26.18], [4.61, 4.47, 26.65], [9.24, 0.62, 37.94], [4.6, 7.18, 37.71], [6.15, 7.18, 35.59], [7.7, 0.62, 35.68], [9.24, 0.58, 33.32], [4.6, 7.14, 33.32], [6.14, 6.63, 31.11], [7.71, 0.04, 30.86], [9.24, 0.01, 28.66], [4.6, 6.58, 28.73], [6.24, 6.57, 26.19], [4.59, 8.67, 26.58]], "largest_force_eV_per_A": 0.056}, "notes_on_the_results": {"warnings": ["The joined cell has rearranged, moving an atom of O in Gd₂O₃ by 2.3 Å, and another search could end elsewhere."]}, "run_times": ["structure search with the learned potential PET-MAD and D3 (172 atoms): 485 s on 16 vCPUs (AMD EPYC).", "r²SCAN+rVV10 potentials and edges of a bulk crystal in our DFT code (40 atoms): 15 s on 16 vCPUs (AMD EPYC).", "HSE06 band edges of a bulk crystal in our DFT code (40 atoms): 206 s on 60 vCPUs (AMD EPYC).", "r²SCAN+rVV10 relaxation of a slab in our DFT code, 8 runs (100 to 172 atoms): 195 to 7,272 s each on 16 vCPUs (AMD EPYC, Intel Xeon).", "r²SCAN+rVV10 single point of a slab in our DFT code, 2 runs (172 atoms): 697 to 2,500 s each on 60 vCPUs (AMD EPYC, Intel Xeon).", "r²SCAN+rVV10 single point of a slab in our DFT code, 2 runs (100 atoms): 224 to 352 s each on 16 vCPUs (AMD EPYC).", "r²SCAN+rVV10 relaxation of a slab in our DFT code (72 atoms): 147 s on 16 vCPUs (Intel Xeon).", "r²SCAN+rVV10 single point of a slab in our DFT code (72 atoms): 106 s on 16 vCPUs (Intel Xeon)."]}